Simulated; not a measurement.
{"formula": "Ba5Bi2O9(O2)", "space_group": "C2", "property": "phonon spectrum", "method": {"name": "harmonic phonons by finite displacements in r²SCAN", "program": "Our DFT code for the forces and phonopy 4.13 for the interpolation, with our own scripts for the force constants and sums", "known_error": "In our tests of r²SCAN, 11 of 136 crystals with a measured structure had an imaginary mode, and in 7 crystals whose lowest mode was at 20i to 73i cm⁻¹, VASP's lay within 9 cm⁻¹ of it."}, "notes": ["The force constants are from frozen waves at 6 distinct wavevectors, on a superlattice that is at least 12 Å across.", "The LO–TO splitting is from Born charges and ε∞ found by perturbation theory in our DFT code with r²SCAN.", "The zone's boundary is listed only where a wave doubles the cell.", "The dispersion's lines are in the reciprocal axes of the conventional cell, and run from Γ up to the wave that doubles the primitive cell. A point with * is interpolated, which is least sure for the lowest branches, and can make a real mode imaginary. At ζ = 0 the longitudinal modes have their shift for that direction. Only the lowest and the highest modes are listed, and … stands for the rest.", "A negative frequency is an imaginary one.", "Wavevectors q are in the reciprocal axes of the conventional cell. After ≡ comes the shortest equivalent one.", "The vibrations are calculated without spin–orbit coupling, which can shift them with such heavy atoms.", "The remaining notes are on the crystal's structure and ground state.", "The gap in r²SCAN is typically 20 to 30% too narrow, by our tests."], "caution": "Some of these results are doubtful; see the notes after them.", "values": {"has_imaginary_modes": true, "most_imaginary_frequency_cm-1": -29, "most_imaginary_at": "Γ", "highest_frequency_cm-1": 848, "optical_frequencies_at_gamma_cm-1": [-29, 29, 35, 36, 38, 39, 40, 43, 49, 61, 64, 65, 69, 73, 80, 80, 81, 81, 83, 84, 87, 90, 92, 94, 96, 100, 100, 100, 105, 108, 109, 110, 112, 113, 118, 119, 122, 125, 126, 130, 134, 134, 141, 141, 146, 149, 150, 155, 163, 168, 174, 174, 176, 178, 184, 186, 194, 205, 215, 244, 245, 247, 252, 258, 258, 260, 266, 267, 301, 303, 307, 307, 325, 327, 331, 331, 335, 340, 345, 353, 371, 385, 393, 407, 412, 429, 430, 464, 508, 522, 524, 559, 559, 560, 560, 564, 564, 571, 572, 630, 650, 652, 660, 848, 848], "frequencies_at_zone_boundary_cm-1": {"q = (0, 0, 1/2)": [-28, 17, 18, 19, 20, 32, 37, 39, 39, 44, 48, 48, 60, 60, 66, 68, 70, 73, 80, 82, 82, 84, 85, 88, 90, 92, 96, 96, 98, 99, 105, 105, 107, 107, 111, 111, 116, 118, 120, 122, 126, 130, 130, 131, 141, 144, 146, 148, 150, 151, 155, 163, 168, 174, 174, 176, 179, 184, 190, 190, 208, 212, 244, 246, 251, 252, 258, 261, 266, 267, 301, 303, 305, 306, 319, 324, 331, 331, 337, 338, 345, 353, 373, 378, 390, 391, 407, 412, 429, 430, 506, 509, 522, 524, 559, 559, 560, 560, 564, 564, 572, 572, 649, 651, 657, 659, 848, 848], "q = (1, 0, 0) ≡ (0, 1, 0)": [11, 42, 48, 49, 51, 53, 53, 56, 60, 61, 62, 70, 70, 72, 72, 74, 76, 76, 80, 80, 81, 82, 87, 92, 93, 94, 97, 102, 105, 105, 107, 112, 113, 117, 118, 118, 125, 126, 128, 129, 133, 134, 138, 142, 149, 150, 155, 159, 174, 176, 177, 179, 180, 181, 182, 190, 190, 196, 198, 201, 204, 210, 236, 236, 245, 250, 251, 258, 260, 270, 283, 288, 297, 304, 309, 311, 320, 330, 332, 333, 362, 365, 372, 382, 385, 387, 422, 427, 433, 434, 459, 465, 510, 511, 560, 562, 562, 563, 606, 615, 617, 621, 627, 630, 632, 636, 848, 848], "q = (1, 0, 1/2) ≡ (0, 1, 1/2)": [23, 33, 47, 48, 50, 52, 55, 56, 60, 60, 68, 69, 70, 70, 74, 74, 76, 78, 78, 80, 80, 82, 87, 92, 94, 96, 96, 101, 101, 106, 110, 111, 113, 113, 120, 123, 123, 126, 128, 130, 132, 132, 140, 141, 149, 150, 156, 157, 174, 174, 175, 177, 179, 184, 184, 188, 194, 196, 198, 200, 204, 209, 234, 240, 242, 249, 250, 258, 270, 272, 278, 280, 302, 303, 311, 312, 324, 325, 333, 333, 362, 365, 373, 382, 385, 387, 422, 427, 434, 434, 460, 464, 510, 511, 560, 561, 562, 563, 606, 614, 617, 620, 628, 630, 632, 636, 848, 848], "q = (1/2, 1/2, 1/2)": [26, 39, 42, 46, 49, 51, 53, 55, 61, 63, 65, 66, 68, 69, 70, 73, 76, 76, 77, 78, 81, 81, 85, 88, 90, 92, 95, 96, 98, 100, 103, 108, 109, 112, 114, 118, 121, 123, 125, 126, 131, 142, 144, 146, 147, 149, 150, 155, 159, 164, 177, 178, 182, 186, 190, 192, 195, 196, 198, 202, 206, 211, 233, 239, 244, 249, 249, 254, 271, 275, 277, 294, 300, 306, 310, 311, 328, 329, 332, 333, 351, 359, 366, 366, 404, 407, 411, 412, 425, 428, 479, 481, 508, 510, 560, 563, 564, 572, 597, 603, 612, 616, 624, 631, 637, 643, 848, 848], "q = (1/2, 1/2, 0)": [27, 37, 43, 46, 50, 50, 51, 57, 60, 63, 63, 65, 68, 70, 71, 72, 74, 76, 77, 79, 83, 84, 85, 86, 90, 90, 94, 97, 98, 100, 102, 108, 110, 112, 115, 116, 120, 123, 125, 127, 131, 141, 145, 146, 146, 149, 151, 154, 159, 164, 173, 180, 181, 186, 190, 193, 194, 196, 197, 204, 206, 213, 231, 239, 243, 248, 252, 257, 261, 271, 291, 293, 297, 306, 309, 310, 321, 332, 333, 335, 351, 359, 365, 367, 403, 407, 411, 413, 425, 428, 478, 482, 508, 510, 560, 563, 564, 572, 597, 603, 611, 617, 624, 631, 636, 644, 848, 848]}, "dispersion_cm-1": {"(ζ, 0, 0)": {"ζ = 0": [-24, 0, 0, 0, 30, 35, 36, 38, 40, 42, 44, 49, 63, 65, 66, 69, 73, "…", 630, 650, 652, 660, 848, 848], "ζ = 1/2*": [26, 32, 42, 45, 48, 53, 55, 57, 61, 61, 64, 66, 68, 71, 73, "…", 632, 635, 642, 848, 848], "ζ = 1": [11, 42, 48, 49, 51, 53, 53, 56, 60, 61, 62, 70, 70, 72, 72, 74, "…", 627, 630, 632, 636, 848, 848]}, "(0, ζ, 0)": {"ζ = 0": [-29, 0, 0, 0, 29, 36, 38, 39, 39, 43, 49, 57, 61, 64, 65, 72, 73, "…", 630, 650, 652, 660, 848, 848], "ζ = 1/2*": [24, 28, 36, 44, 44, 47, 50, 53, 56, 56, 59, 65, 67, 68, 72, "…", 627, 641, 644, 649, 848, 848], "ζ = 1": [11, 42, 48, 49, 51, 53, 53, 56, 60, 61, 62, 70, 70, 72, 72, 74, "…", 627, 630, 632, 636, 848, 848]}, "(0, 0, ζ)": {"ζ = 0": [-29, 0, 0, 0, 29, 35, 36, 38, 40, 40, 43, 49, 63, 65, 65, 69, 73, "…", 648, 652, 656, 660, 848, 848], "ζ = 1/4*": [-29, 9, 10, 21, 25, 29, 34, 37, 43, 43, 46, 48, 61, 63, 66, "…", 649, 651, 657, 659, 848, 848], "ζ = 1/2": [-28, 17, 18, 19, 20, 32, 37, 39, 39, 44, 47, 48, 60, 60, 66, 68, "…", 649, 651, 657, 659, 848, 848]}}, "density_of_states": {"bin_width_cm-1": 50, "percent_of_modes": [5, 21, 16, 12, 6, 6, 7, 5, 4, 2, 2, 5, 6, 0, 0, 0, 2], "percent_imaginary": 0.1}, "mean_frequency_cm-1": null, "zero_point_energy_meV_per_atom": null, "vibrational_entropy_J_per_K_mol_atoms": null, "isochoric_heat_capacity_J_per_K_mol_atoms": null}, "structure": {"cell": {"a": 6.207, "b": 10.704, "c": 18.753, "beta": 93.01}, "sites": [["Ba", "2a", 0, 0, 0], ["Ba", "2b", 0, 0.3179, 0.5], ["Ba", "4c", 0.002, 0.6572, 0.617], ["Ba", "4c", 0.0019, 0.6565, 0.1172], ["Ba", "4c", 0.0081, 0.3168, 0.727], ["Ba", "4c", 0.0135, 0.9897, 0.2267], ["Bi", "4c", 0.0183, 0.3265, 0.9196], ["Bi", "4c", 0.0157, 0.9897, 0.4196], ["O", "2a", 0, 0.478, 0], ["O", "2b", 0, 0.8367, 0.5], ["O", "4c", 0.039, 0.1608, 0.3733], ["O", "4c", 0.0454, 0.1582, 0.8701], ["O", "4c", 0.0886, 0.7074, 0.2512], ["O", "4c", 0.1194, 0.6368, 0.7516], ["O", "4c", 0.1925, 0.4107, 0.1524], ["O", "4c", 0.206, 0.9146, 0.652], ["O", "4c", 0.2189, 0.4135, 0.6236], ["O", "4c", 0.2127, 0.9045, 0.1204], ["O", "4c", 0.2255, 0.0591, 0.5104], ["O", "4c", 0.2237, 0.2547, 0.0118]], "relaxed_in": "r²SCAN", "starting_structure": "a guess, made by putting other elements into another crystal's structure, and relaxing or resizing it with learned potentials"}, "ground_state": {"method": "r²SCAN", "program": "our DFT code", "energy_above_hull_meV_per_atom": 5, "magnetic_order": "none"}, "notes_on_the_results": {"notes": ["There are imaginary modes at 2 of the 6 wavevectors that were calculated. The lowest calculated mode is 29i cm⁻¹ at Γ. It has 85% of its kinetic energy on O. O moves furthest. So the crystal would distort at 0 K, unless zero-point motion prevents it. Heat can make such a structure stable, which harmonic phonons can't show.", "The optical frequencies at Γ are without the shift of the longitudinal modes, which takes none above the highest.", "The sums over the modes don't count as values, since they need every mode to be real. With every imaginary mode taken as a real one of the same size, the sums over the zone give a mean frequency of 249 cm⁻¹, a zero-point energy of 46.4 meV per atom, and at 298 K an entropy of 30.2 and a heat capacity of 21.3 J/(K·mol of atoms). The lowest gap in the spectrum runs from 216 to 231 cm⁻¹."]}, "run_times": {"this_property": ["Our DFT code, r²SCAN single point, 495 runs: from 29 s (36 atoms, 64 k-points) to 4.0 min (72 atoms, 32 k-points) on 16 vCPUs, summing to 16 h.", "Our DFT code, r²SCAN DFPT permittivity and Born charges with their ground state (36 atoms, 32 k-points, further k-points of its own for the field's response): 2.6 min on 16 vCPUs (Intel Xeon).", "phonopy, phonon spectrum and thermal properties from given force constants (36 atoms): 29 s on 4 vCPUs (Intel Xeon).", "phonopy, phonon density of states from given force constants (36 atoms): 7 s on 4 vCPUs (Intel Xeon).", "phonopy, phonon dispersion from given force constants (36 atoms): 2 s on 4 vCPUs (Intel Xeon).", "Together these used 258 vCPU-hours."]}}